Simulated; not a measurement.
{"property": "local vibrational modes of a defect", "host": "wurtzite ZnO", "formula": "ZnO", "defect": "In on a site of Zn paired with Na on a site of Zn", "symbol": "In_Zn–Na_Zn", "charge": "0", "space_group_of_the_host": "P6_3mc", "series": ["Local modes of Na on a site of Zn paired with another defect, in wurtzite ZnO", "Local modes of In_Zn–Na_Zn in wurtzite ZnO, by charge", "Local modes of In_Zn–Na_Zn(0) across hosts"], "method": "Every value is calculated by DFT, and not measured, in the plane-wave PAW program VASP 6.6.1, and is in the meta-GGA r²SCAN unless it's under another method's name. The cell has 72 sites, on the lattice of r²SCAN in our DFT code, with one mean-value k-point, a cutoff of 500 eV and the PAW files In_d, Na_pv, O_GW_new and Zn_GW. Each run began with a rough one in PBEsol. The form and spin that it starts from were the lowest at this charge in HSE06, in a search of many sites, shapes and spins in our DFT code, on an earlier build, in which this charge is stable for some Fermi levels. That leaves out states whose carrier spreads into the host's bands. Such a search misses a lower form in about 4% of cases. r²SCAN relaxed that start, and moved the light atom (Na#1) by ±0.02 Å along three axes. The other force constants began as the perfect supercell's in r²SCAN, with guessed springs for new bonds. Those that a local mode needs were then calculated, by further moves along it, until at least 95% of it lay along calculated moves. That analysis is by our own code. To compare methods, the screened hybrid HSE06 and the GGAs PBEsol and RPBE were each set to relax the defect in that cell, and to move it there along the highest of those modes, up to three (only the highest of a degenerate set), allowing for a small change in their shape. All keep that one lattice. Each method's own would change its values. There is no dispersion term, spin–orbit coupling, temperature or zero-point expansion of the lattice.", "lab_check": "For modes of heavier atoms, r²SCAN passed a check against 45 measured lines in semiconductors, with none in an oxide. It found no mode for one. Its harmonic values of the rest were 2.0% off on average and 9% at worst, and its changes between defects in one host were 8% off, with the right sign in 269 of the 270 that were over 3%. HSE06 was about 2% off, and PBEsol and RPBE 3 to 4% too low. Over both H and heavier atoms, 45 isotope shifts were 4.6% off. Most of the measured lines were read in abstracts, reviews and tables, and no mode in a gap of the host's bands was among them.", "known_error": "In 95 defects in oxides, nitrides and other crystals with wide gaps, a cell of about twice this size changed local modes by 0.5% on average and 2.6% at most, but for one that relaxed otherwise. A 2×2×2 k-mesh changed those of about 120 defects by 0.2% on average and 3% at most. Harder PAW files at 950 eV changed 115 defects' modes by 0.5% on average and 7% at most. Moving every atom changed three defects' by at most 0.2%. A mode near a band's edge can count as local in one cell and not in another, and one can be missed if it's weakly localised, above all in a gap, or if it lies mostly on a displaced neighbour. Under 1,000 cm⁻¹ HSE06's values, which come from its forces, are now and then rough. ", "definitions": "A local mode here lies outside the perfect crystal's phonon bands (over 1% above their top, or in a gap and 2.5% clear of them), and has at least 30% of its kinetic energy on the light atoms and their neighbours. The defect's other atoms may have modes of their own, which are given apart, and only where they were calculated and lie over 2% above the bands. The point group is that of the atoms within about 3 Å of the defect, to 0.05 Å. Modes that it makes degenerate are given as one, at their mean, since the cell's shape and its k-points can split them, and can lower the point group too. Wavenumbers are harmonic unless they're called anharmonic, and are for each element's commonest isotope. Whether a mode shows in infrared absorption or Raman scattering isn't calculated. A light atom's force constants and own wavenumbers are with every other atom held, along its three principal axes, and aren't lines of a spectrum. Its quartiles are those of the wavenumbers among which its kinetic energy along that axis is shared once all atoms move. Inside the host's bands these are rough, since they rest mostly on the perfect crystal's force constants, and are no sharp lines. A small v is a vacancy.", "structure_in_r²SCAN": {"shape": "One In lies on a 4-fold site of Zn, with 4 O at 2.02 to 2.09 Å. One Na lies on a 4-fold site of Zn, with 4 O at 2.15 to 2.21 Å. Those two atoms are 3.29 Å apart.", "point_group": "Cs", "atoms_Å": {"Na#1": "0.000 0.000 0.000", "O#2": "1.763 1.083 -0.596", "O#3": "-0.055 -2.069 -0.599", "O#4": "-1.829 1.077 -0.480", "O#5": "0.028 -0.014 2.205", "In#6": "-1.671 0.984 2.660", "Zn#7": "1.568 -2.799 0.097", "Zn#8": "-1.700 2.922 0.040", "Zn#9": "-0.060 -1.843 -2.504", "Zn#10": "-1.679 -2.783 0.104", "Zn#11": "-3.356 0.039 0.043"}, "largest_force_left_eV/Å": 0.008}, "electrons_in_r²SCAN": {"net_spin_μB": 0, "least_gap_within_one_spin_at_the_k_point_eV": 2.24, "energies_of_other_net_spins_above_it_unrelaxed_eV": {"2 μB": 2.23}}, "top_of_the_host's_phonon_bands_in_r²SCAN": "584 cm⁻¹, from the force constants of a perfect cell of 140 sites. Those lack the long-range field of the longest longitudinal optical waves, which may lie higher, or in a gap. Without that field a gap among the optical bands can also close, and a mode in it then isn't listed.", "local_modes": [{"r²SCAN_wavenumber_cm⁻¹": 281, "degeneracy": 1, "lies": "in the gap between the host's phonon bands, from 269 to 379 cm⁻¹", "shares_of_its_kinetic_energy": {"Na#1": 0.3, "Zn#7": 0.1, "Zn#9": 0.09, "Zn#8": 0.08, "Zn#11": 0.07, "Zn#10": 0.07}, "moves_for_a_longest_of_1": {"Na#1": "0.73 -0.63 -0.27", "O#2": "0.08 0.07 -0.03", "O#3": "-0.02 -0.21 -0.07", "O#4": "0.22 -0.12 0.13", "O#5": "-0.02 0.01 -0.11", "In#6": "-0.03 0.02 0.09", "Zn#7": "-0.27 0.17 -0.12", "Zn#8": "-0.02 0.31 0.01", "Zn#9": "0.03 0.00 0.32", "Zn#10": "0.23 0.11 -0.12", "Zn#11": "-0.27 -0.12 0.02"}, "changes_of_bonds_with_those_moves": {"Na#1–O#2": -0.24, "Na#1–O#3": -0.44, "Na#1–O#4": 0.59, "Na#1–O#5": 0.15}, "direction_of_Na#1's_move": "74° from the c axis", "by_method_cm⁻¹": {"r²SCAN": 281, "HSE06": 286, "PBEsol": 273, "RPBE": 281}, "methods'_range_as_%_of_their_mean": 4.8}], "light_atoms_in_r²SCAN": [{"atom": "Na#1", "neighbours_Å": {"O#2": 2.153, "O#3": 2.155, "O#4": 2.177, "O#5": 2.205}, "principal_axes": [{"axis": "0.47 0.88 0.00", "force_constant_eV/Å²": 8.06, "own_wavenumber_cm⁻¹": 309, "quartiles_cm⁻¹": [190, 250, 430]}, {"axis": "0.84 -0.45 -0.29", "force_constant_eV/Å²": 7.54, "own_wavenumber_cm⁻¹": 299, "quartiles_cm⁻¹": [190, 280, 370]}, {"axis": "-0.26 0.14 -0.96", "force_constant_eV/Å²": 5.72, "own_wavenumber_cm⁻¹": 260, "quartiles_cm⁻¹": [190, 240, 260]}]}], "bonds_by_method_Å": {"mean from Na#1 to O#2, O#3, O#4 and O#5": {"r²SCAN": 2.173, "HSE06": 2.172, "PBEsol": 2.182, "RPBE": 2.155}}, "host_crystal": {"primitive_cell_Å": ["3.2354 0.0000 0.0000", "-1.6177 2.8020 0.0000", "0.0000 0.0000 5.2115"], "supercell_matrices": {"72 sites": [[-1, -3, -1], [1, 3, -1], [3, 0, -1]]}}, "run_times": ["r²SCAN relaxation, force constants and local modes, in VASP, in the small cell (72 atoms): 2,871 s on 16 vCPUs (Intel Xeon).", "HSE06 relaxation and displacements, in VASP, in the small cell (72 atoms): 2,066 s on 32 vCPUs (AMD EPYC).", "PBEsol relaxation and displacements, in VASP, in the small cell (72 atoms): 408 s on 16 vCPUs (Intel Xeon).", "RPBE relaxation and displacements, in VASP, in the small cell (72 atoms): 422 s on 16 vCPUs (AMD EPYC).", "r²SCAN single point at another spin, in VASP, in the small cell (72 atoms): 327 s on 16 vCPUs (AMD EPYC)."]}